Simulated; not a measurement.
{"material": "Cmcm FeAl₆(111) on Aea2 Si₂CN₄(100)", "family": "metals on semiconductors and insulators", "design": {"substrate": "Si2CN4", "film": "FeAl6", "fit": 1}, "method": "One abrupt interface between two stoichiometric slabs in vacuum, at 0 K, with the film strained to the substrate. Indices are on the axes of each space group's standard setting. Each crystal was relaxed beforehand in r²SCAN+rVV10 in VASP. The learned potential PET-MAD ranked its faces and endings, and with D3 chose the arrangement, and but for magnetic metals and some other magnets set the film's thinning and inner displacements and each slab's far face, which DFT holds as they are. r²SCAN+rVV10 in our DFT code (PAW, 480 eV, dipole correction) relaxed up to 6 Å on each side of the interface, and the same atoms of each slab alone, for up to three pairs of endings. The values are those of the pair with the highest work of separation less the cost of its two cuts, which is the potential's less what the bare slabs gain in DFT. Band edges are those of the unstrained bulk crystals in HSE06, plus any spin–orbit shift from r²SCAN in VASP, lined up by the atoms' potentials in each slab's middle, and followed to the interface along any field there.", "check_against_measurements": {"summary": "The barriers were compared with published measurements on 249 pairs, whatever face was measured and with a pair's two barriers related by its measured gap, and were 0.45 eV off for electrons and 0.53 for holes (root mean square), with the largest misses on wide gaps. Their differences between two substrates under one metal beat predicting none, though for electrons only narrowly without the gaps of over 5 eV, but those between two metals on one substrate didn't: they were 0.44 eV off against 0.38, though 70% of those measured at 0.2 eV or more had the right sign. The works were compared with those of 62 pairs, mostly from liquid drops on ceramics or glass and then raised by 28% (the median by which the solid metals' calculated surface energies exceed their liquids' measured surface tensions), and were 0.76 J/m² too high on average, most of all on nitrides, SiC and diamond, and their differences were worse than predicting none (1.04 against 0.54 J/m²). The dipole is unchecked. Where two metals' barriers were calculated to differ by 0.65 eV or more, the measured difference was typically a third of that, so a ranking of metals is the calculation's, and may not hold in real contacts. The 25 electron barriers that were calculated at 0.6 eV or less, with 1.5 eV or more for holes, were 0.5 eV too low on average. About a fifth of the library was added after this comparison: most of its magnets, ordered alloys and semimetals, every crystal of over 24 atoms, and those with Pr, Nd or a noble gas. Eleven electron barriers with those metals, seven of them Cr's, were then 0.77 eV off, or 0.43 without Cr on BN, which was 2.2 eV too low. Three more were stopped unfinished.", "properties": {"electron barrier": {"bar": "missed, with an error in a change of substrate of 0.63 eV, against a bar of 0.40 and 1.31 for predicting no change", "least_change_taken_as_resolved": "0.65 eV"}, "hole barrier": {"bar": "missed, with an error in a change of substrate of 0.80 eV, against a bar of 0.40 and 1.71 for predicting no change", "least_change_taken_as_resolved": "0.8 eV"}}, "failed": {"a barrier's change between two metals on one substrate": "an error of 0.44 eV, against a bar of 0.40 and 0.38 for predicting no change", "work of separation": "an error in a change of 1.04 J/m², against a bar of 0.45 and 0.54 for predicting no change"}}, "known_limit": "Against measurements of liquid metals on crystals with a gap, this method's works of separation did worse than predicting no change. They are those of ideal, clean faces, and can be many times the measured ones, above all on diamond, SiC and nitrides. Our DFT code often warns that a k-mesh, which is shifted off Γ, lacks the crystal's symmetry. For 107 bulk crystals with that warning, the HSE06 gaps were within 0.1 eV of VASP's. Its effect on the slabs is untested.", "warnings": ["Nothing tests how far the two crystals would react in time, or whether this interface could be grown. Other faces, endings or oxygen contents can give very different values."], "substrate": {"formula": "Si2CN4", "space_group": "Aea2", "lattice_lengths_A": [5.447, 13.937, 4.835], "face": "(100)", "cells_in_the_ending": 1, "outer_planes_before_relaxing": "SiN, CN₂ at 0.7 Å, SiN at 1.3 Å, SiN at 2.8 Å", "on_the_relaxed_bare_face": "each element's outermost atom lies at a depth of 0.0 Å for N, 0.4 Å for C and 0.5 Å for Si", "hse06_gap_eV": 5.77, "r2scan_rvv10_gap_without_spin_orbit_coupling_eV": 4.9, "spin_orbit_coupling_included": false, "bare_ionisation_energy_eV": 7.69, "bare_electron_affinity_eV": 1.92}, "film": {"formula": "FeAl6", "space_group": "Cmcm", "lattice_lengths_A": [7.368, 6.39, 8.665], "face": "(111)", "cells_in_the_ending": 1, "outer_planes_before_relaxing": "Al₂, FeAl₂ at 0.5 Å, Al at 0.8 Å, Al at 1.3 Å", "on_the_relaxed_bare_face": "each element's outermost atom lies at a depth of 0.0 Å for Al and 0.7 Å for Fe", "note": "The lattice lengths are the unstrained crystal's, and the bare levels the strained film's.", "bare_work_function_eV": 4.36}, "fit": "2 cells of FeAl₆(111) on 3 of Si₂CN₄(100), with [1-10] along [01-3], in 101.1 Å² and 231 atoms; the film is strained by +4.0% and +0.4% in the plane and −1.1% along its normal", "values": {"electron_barrier_eV": 2.95, "hole_barrier_eV": 2.82, "work_of_separation_J_per_m2": 1.49, "shortest_distance_across_A": 1.83, "interface_dipole_eV": -0.5}, "standard_errors": {}, "definitions": {"electron_barrier_eV": "The substrate's conduction edge less the Fermi level.", "hole_barrier_eV": "The Fermi level less the substrate's valence edge.", "work_of_separation_J_per_m2": "The energy to part the interface into two relaxed slabs, with the film still strained.", "shortest_distance_across_A": "The shortest distance between an atom of the substrate and one of the film.", "interface_dipole_eV": "How far joining raises the film's levels against the substrate's, from where a common vacuum level puts them."}, "search": ["the learned potential PET-MAD, with D3's dispersion, relaxed 32 placings, and has a work of separation of 1.65 J/m² for this one", "Si₂CN₄ ends, before relaxing and in one cell of its face, in SiN, CN₂ at 0.7 Å, SiN at 1.3 Å, SiN at 2.8 Å", "FeAl₆ ends, before relaxing and in one cell of its face, in Al₂, FeAl₂ at 0.5 Å, Al at 0.8 Å, Al at 1.3 Å"], "other_endings": [], "bonding": "shortest distance across 1.83 Å (Al–N, the film's atom first); contacts within 1.17 times their covalent radii and 0.7 Å of both atoms' shortest: Al–N 4.9 per nm² at 1.83–2.09 Å, Fe–Si 1.0 per nm² at 2.32 Å, Al–Si 1.0 per nm² at 2.50 Å", "structure": {"cell_A": [[7.253, 6.968, 0.0], [-7.253, 6.968, 0.0], [0.0, 0.0, 44.8]], "symbols": "N Si N C N Si N N Si N C N Si N N Si N C N Si N N Si N C N Si N N Si N C N Si N N Si N C N Si N N Si N C N Si N N Si N C N Si N N Si N C N Si N N Si N C N Si N N Si N C N Si N N Si N C N Si N N Si N C N Si N N Si N C N Si N N Si N C N Si N N Si N C N Si N N Si N C N Si N N Si N C N Si N N Si N C N Si N N Si N C N Si N N Si N C N Si N Al Al Al Al Fe Al Al Al Al Fe Al Al Al Al Al Al Al Al Fe Al Al Al Al Fe Al Al Al Al Al Al Al Al Fe Al Al Al Al Fe Al Al Al Al Al Al Al Al Fe Al Al Al Al Fe Al Al Al Al Al Al Al Al Fe Al Al Al Al Fe Al Al Al Al Al Al Al Al Fe Al Al Al Al Fe Al Al Al Al", "substrate_atoms": 147, "positions_from_the_learned_potential_A": [[1.68, 9.65, 7.26], [0.19, 9.3, 7.75], [-0.53, 7.8, 7.68], [-0.29, 6.6, 7.71], [-4.99, 5.42, 7.74], [2.4, 10.76, 8.27], [-0.75, 10.46, 8.55], [1.68, 10.71, 9.89], [0.0, 11.07, 10.01], [-0.27, 12.73, 10.19], [2.2, 6.93, 10.49], [2.19, 8.1, 10.78], [2.42, 9.76, 11.12], [-0.75, 10.16, 11.28], [1.68, 10.14, 12.63], [0.01, 9.78, 12.78], [-0.27, 8.16, 13.17], [-0.24, 6.97, 13.31], [-5.11, 5.77, 13.45], [2.42, 11.12, 13.83], [-0.74, 10.77, 13.99], [1.68, 10.77, 15.35], [0.01, 11.12, 15.5], [-0.27, 12.74, 15.89], [2.18, 6.97, 16.03], [2.14, 8.16, 16.17], [2.42, 9.78, 16.56], [-0.74, 10.14, 16.71], [1.68, 10.14, 18.07], [0.01, 9.78, 18.23], [-0.27, 8.16, 18.61], [-0.24, 6.97, 18.75], [-5.11, 5.77, 18.89], [2.42, 11.12, 19.28], [-0.74, 10.77, 19.43], [1.68, 10.75, 20.8], [0.02, 11.18, 20.92], [-0.19, 12.84, 21.27], [2.17, 6.99, 21.61], [2.11, 8.15, 21.96], [2.39, 9.83, 22.08], [-0.73, 10.22, 22.15], [1.66, 10.41, 23.56], [-0.05, 10.26, 23.73], [-0.49, 8.72, 24.57], [-0.37, 7.51, 24.24], [-4.82, 6.14, 23.82], [2.51, 11.5, 24.62], [-0.79, 11.44, 24.68], [-3.15, 9.65, 7.26], [-4.64, 9.3, 7.75], [-5.37, 7.8, 7.68], [-5.12, 6.6, 7.71], [4.68, 5.42, 7.74], [-2.44, 10.76, 8.27], [1.66, 3.5, 8.55], [-3.16, 10.71, 9.89], [2.42, 4.1, 10.01], [2.15, 5.76, 10.19], [-2.63, 6.93, 10.49], [-2.65, 8.1, 10.78], [-2.41, 9.76, 11.12], [1.67, 3.19, 11.28], [-3.15, 10.14, 12.63], [2.42, 2.82, 12.78], [-5.11, 8.16, 13.17], [-5.08, 6.97, 13.31], [4.56, 5.77, 13.45], [-2.41, 11.12, 13.83], [1.68, 3.8, 13.99], [-3.15, 10.77, 15.35], [2.42, 4.15, 15.5], [2.14, 5.77, 15.89], [-2.66, 6.97, 16.03], [-2.69, 8.16, 16.17], [-2.41, 9.78, 16.56], [1.68, 3.17, 16.71], [-3.15, 10.14, 18.07], [2.42, 2.82, 18.23], [-5.11, 8.16, 18.61], [-5.08, 6.97, 18.75], [4.56, 5.77, 18.89], [-2.41, 11.12, 19.28], [1.68, 3.8, 19.43], [-3.16, 10.76, 20.79], [2.43, 4.19, 20.92], [2.18, 5.83, 21.31], [-2.61, 6.99, 21.56], [-2.63, 8.16, 21.83], [-2.4, 9.84, 22.04], [1.69, 3.17, 22.11], [-3.16, 10.35, 23.51], [2.41, 3.14, 23.65], [-4.95, 8.5, 24.42], [-4.89, 7.3, 24.07], [4.24, 6.02, 24.17], [-2.52, 11.33, 24.8], [1.64, 4.3, 24.61], [-0.73, 2.68, 7.26], [-2.22, 2.33, 7.75], [4.3, 7.8, 7.68], [4.55, 6.6, 7.71], [-0.15, 5.42, 7.74], [-0.02, 3.79, 8.27], [-3.17, 3.5, 8.55], [-0.74, 3.74, 9.89], [-2.42, 4.1, 10.01], [-2.69, 5.76, 10.19], [7.04, 6.93, 10.49], [-0.23, 1.13, 10.78], [0.0, 2.79, 11.12], [-3.16, 3.19, 11.28], [-0.74, 3.17, 12.63], [-2.41, 2.82, 12.78], [4.56, 8.16, 13.17], [4.59, 6.97, 13.31], [-0.27, 5.77, 13.45], [0.01, 4.15, 13.83], [-3.15, 3.8, 13.99], [-0.74, 3.8, 15.35], [-2.41, 4.15, 15.5], [-2.69, 5.77, 15.89], [7.01, 6.97, 16.03], [-0.27, 1.2, 16.17], [0.01, 2.82, 16.56], [-3.15, 3.17, 16.71], [-0.74, 3.17, 18.07], [-2.41, 2.82, 18.23], [4.56, 8.16, 18.61], [4.59, 6.97, 18.75], [-0.27, 5.77, 18.89], [0.01, 4.15, 19.28], [-3.15, 3.8, 19.43], [-0.75, 3.77, 20.79], [-2.42, 4.16, 20.95], [-2.65, 5.8, 21.33], [7.04, 7.03, 21.6], [-0.29, 1.21, 21.96], [0.0, 2.89, 22.06], [-3.15, 3.16, 22.19], [-0.74, 3.5, 23.54], [-2.37, 3.01, 23.72], [4.95, 8.34, 24.45], [4.57, 7.16, 24.23], [-0.3, 6.35, 23.98], [-0.03, 4.68, 24.62], [-3.15, 3.98, 24.86], [3.97, 4.88, 37.53], [1.07, 12.43, 37.54], [2.05, 9.69, 37.24], [1.52, 6.77, 37.28], [6.11, 6.38, 36.95], [4.04, 7.7, 37.18], [-0.89, 10.99, 36.48], [-0.24, 8.47, 36.19], [5.84, 8.32, 35.37], [3.73, 9.71, 35.32], [4.83, 5.77, 35.11], [0.41, 13.22, 35.01], [1.32, 10.51, 34.82], [2.21, 7.7, 34.73], [-1.14, 10.65, 33.51], [-3.9, 4.38, 33.42], [4.19, 8.58, 33.14], [3.41, 5.57, 33.04], [0.98, 12.15, 32.87], [6.01, 6.46, 32.76], [1.27, 9.81, 32.22], [1.88, 7.31, 31.79], [-2.88, 10.62, 31.21], [-1.48, 1.49, 31.16], [-0.32, 11.5, 30.97], [-4.66, 5.02, 30.92], [3.46, 9.23, 30.56], [4.32, 6.42, 30.51], [0.97, 9.38, 29.32], [1.86, 6.64, 29.26], [6.28, 7.49, 28.99], [-1.62, 11.41, 28.78], [3.05, 10.93, 28.72], [0.91, 12.35, 28.77], [3.54, 8.73, 27.82], [4.04, 6.16, 27.55], [-0.93, 9.36, 26.57], [-2.98, 10.77, 27.01], [1.61, 10.36, 26.87], [1.31, 7.48, 26.92], [5.76, 8.12, 26.31], [-0.49, 12.29, 26.32], [0.34, 1.39, 37.53], [-2.56, 8.94, 37.54], [-1.58, 6.2, 37.24], [-2.1, 3.29, 37.28], [2.49, 2.89, 36.95], [0.41, 4.21, 37.18], [-4.51, 7.5, 36.48], [-3.87, 4.99, 36.19], [2.21, 4.84, 35.37], [0.11, 6.23, 35.32], [1.21, 2.28, 35.11], [-3.22, 9.73, 35.01], [-2.31, 7.03, 34.82], [-1.42, 4.21, 34.73], [-4.77, 7.16, 33.51], [-0.28, 7.86, 33.42], [0.57, 5.1, 33.14], [-0.21, 2.08, 33.04], [-2.65, 8.67, 32.87], [2.38, 2.98, 32.76], [-2.36, 6.33, 32.22], [-1.74, 3.83, 31.79], [-6.51, 7.15, 31.24], [2.16, 4.98, 31.1], [-3.89, 8.04, 30.97], [-1.03, 8.47, 30.86], [-0.22, 5.68, 30.46], [0.67, 2.97, 30.52], [-2.71, 5.96, 29.35], [-1.78, 3.3, 29.19], [2.72, 3.92, 28.96], [-5.32, 7.98, 28.92], [-0.59, 7.38, 28.59], [-2.62, 8.89, 28.63], [-0.25, 5.25, 27.32], [0.33, 2.69, 27.56], [-4.73, 5.93, 26.93], [-6.67, 7.31, 27.19], [-2.26, 6.89, 26.89], [-2.67, 4.11, 26.68], [2.18, 4.65, 26.32], [-4.51, 8.74, 26.4]], "relaxed_positions_A": [[1.68, 9.65, 7.26], [0.19, 9.3, 7.75], [-0.53, 7.8, 7.68], [-0.29, 6.6, 7.71], [-4.99, 5.42, 7.74], [2.4, 10.76, 8.27], [-0.75, 10.46, 8.55], [1.68, 10.71, 9.89], [0.0, 11.07, 10.01], [-0.27, 12.73, 10.19], [2.2, 6.93, 10.49], [2.19, 8.1, 10.78], [2.42, 9.76, 11.12], [-0.75, 10.16, 11.28], [1.68, 10.14, 12.63], [0.01, 9.78, 12.78], [-0.27, 8.16, 13.17], [-0.24, 6.97, 13.31], [-5.11, 5.77, 13.45], [2.42, 11.12, 13.83], [-0.74, 10.77, 13.99], [1.68, 10.77, 15.35], [0.01, 11.12, 15.5], [-0.27, 12.74, 15.89], [2.18, 6.97, 16.03], [2.14, 8.16, 16.17], [2.42, 9.78, 16.56], [-0.74, 10.14, 16.71], [1.68, 10.14, 18.07], [0.01, 9.78, 18.23], [-0.27, 8.16, 18.61], [-0.24, 6.97, 18.75], [-5.11, 5.77, 18.89], [2.42, 11.12, 19.28], [-0.74, 10.77, 19.43], [1.68, 10.74, 20.79], [0.01, 11.17, 20.93], [-0.2, 12.82, 21.25], [2.16, 6.98, 21.59], [2.11, 8.15, 21.89], [2.39, 9.82, 22.06], [-0.74, 10.22, 22.15], [1.66, 10.38, 23.52], [-0.04, 10.17, 23.72], [-0.38, 8.57, 24.34], [-0.33, 7.38, 24.09], [-4.82, 6.07, 23.98], [2.48, 11.39, 24.67], [-0.77, 11.34, 24.7], [-3.15, 9.65, 7.26], [-4.64, 9.3, 7.75], [-5.37, 7.8, 7.68], [-5.12, 6.6, 7.71], [4.68, 5.42, 7.74], [-2.44, 10.76, 8.27], [1.66, 3.5, 8.55], [-3.16, 10.71, 9.89], [2.42, 4.1, 10.01], [2.15, 5.76, 10.19], [-2.63, 6.93, 10.49], [-2.65, 8.1, 10.78], [-2.41, 9.76, 11.12], [1.67, 3.19, 11.28], [-3.15, 10.14, 12.63], [2.42, 2.82, 12.78], [-5.11, 8.16, 13.17], [-5.08, 6.97, 13.31], [4.56, 5.77, 13.45], [-2.41, 11.12, 13.83], [1.68, 3.8, 13.99], [-3.15, 10.77, 15.35], [2.42, 4.15, 15.5], [2.14, 5.77, 15.89], [-2.66, 6.97, 16.03], [-2.69, 8.16, 16.17], [-2.41, 9.78, 16.56], [1.68, 3.17, 16.71], [-3.15, 10.14, 18.07], [2.42, 2.82, 18.23], [-5.11, 8.16, 18.61], [-5.08, 6.97, 18.75], [4.56, 5.77, 18.89], [-2.41, 11.12, 19.28], [1.68, 3.8, 19.43], [-3.16, 10.75, 20.79], [2.43, 4.17, 20.94], [2.16, 5.8, 21.32], [-2.64, 6.98, 21.56], [-2.65, 8.16, 21.81], [-2.41, 9.84, 22.05], [1.68, 3.14, 22.12], [-3.17, 10.3, 23.53], [2.4, 3.07, 23.67], [-4.97, 8.45, 24.45], [-4.9, 7.25, 24.13], [4.29, 5.95, 24.19], [-2.51, 11.26, 24.86], [1.61, 4.19, 24.67], [-0.73, 2.68, 7.26], [-2.22, 2.33, 7.75], [4.3, 7.8, 7.68], [4.55, 6.6, 7.71], [-0.15, 5.42, 7.74], [-0.02, 3.79, 8.27], [-3.17, 3.5, 8.55], [-0.74, 3.74, 9.89], [-2.42, 4.1, 10.01], [-2.69, 5.76, 10.19], [7.04, 6.93, 10.49], [-0.23, 1.13, 10.78], [0.0, 2.79, 11.12], [-3.16, 3.19, 11.28], [-0.74, 3.17, 12.63], [-2.41, 2.82, 12.78], [4.56, 8.16, 13.17], [4.59, 6.97, 13.31], [-0.27, 5.77, 13.45], [0.01, 4.15, 13.83], [-3.15, 3.8, 13.99], [-0.74, 3.8, 15.35], [-2.41, 4.15, 15.5], [-2.69, 5.77, 15.89], [7.01, 6.97, 16.03], [-0.27, 1.2, 16.17], [0.01, 2.82, 16.56], [-3.15, 3.17, 16.71], [-0.74, 3.17, 18.07], [-2.41, 2.82, 18.23], [4.56, 8.16, 18.61], [4.59, 6.97, 18.75], [-0.27, 5.77, 18.89], [0.01, 4.15, 19.28], [-3.15, 3.8, 19.43], [-0.75, 3.78, 20.79], [-2.42, 4.16, 20.96], [-2.68, 5.8, 21.32], [7.02, 7.01, 21.57], [-0.33, 1.2, 21.91], [-0.01, 2.87, 22.06], [-3.16, 3.15, 22.18], [-0.75, 3.42, 23.53], [-2.39, 2.97, 23.73], [4.89, 8.3, 24.42], [4.55, 7.11, 24.2], [-0.34, 6.18, 23.92], [-0.04, 4.61, 24.61], [-3.14, 3.93, 24.9], [3.96, 4.95, 37.62], [1.06, 12.5, 37.63], [2.04, 9.76, 37.33], [1.51, 6.85, 37.37], [6.1, 6.45, 37.04], [4.03, 7.77, 37.27], [-0.9, 11.06, 36.57], [-0.25, 8.55, 36.28], [5.83, 8.4, 35.46], [3.72, 9.79, 35.41], [4.82, 5.84, 35.2], [0.4, 13.29, 35.1], [1.31, 10.59, 34.91], [2.2, 7.77, 34.83], [-1.15, 10.72, 33.6], [-3.91, 4.45, 33.51], [4.18, 8.66, 33.23], [3.4, 5.64, 33.13], [0.97, 12.23, 32.96], [6.0, 6.54, 32.85], [1.26, 9.89, 32.31], [1.87, 7.39, 31.88], [-2.9, 10.69, 31.27], [-1.49, 1.55, 31.23], [-0.32, 11.55, 31.04], [-4.67, 5.1, 30.97], [3.46, 9.31, 30.64], [4.29, 6.52, 30.58], [1.02, 9.48, 29.38], [1.87, 6.73, 29.3], [6.31, 7.53, 29.06], [-1.73, 11.55, 28.9], [3.11, 11.03, 28.78], [0.89, 12.32, 28.77], [3.55, 8.76, 27.9], [4.01, 6.2, 27.49], [-0.79, 9.58, 27.16], [-3.0, 10.75, 27.06], [1.71, 10.46, 26.86], [1.31, 7.54, 26.89], [5.74, 8.11, 26.32], [-0.44, 12.3, 26.29], [0.33, 1.47, 37.62], [-2.57, 9.02, 37.63], [-1.59, 6.28, 37.33], [-2.11, 3.36, 37.37], [2.48, 2.97, 37.04], [0.4, 4.29, 37.27], [-4.52, 7.58, 36.57], [-3.88, 5.06, 36.28], [2.2, 4.91, 35.46], [0.1, 6.3, 35.41], [1.2, 2.36, 35.2], [-3.23, 9.81, 35.1], [-2.32, 7.1, 34.91], [-1.43, 4.29, 34.83], [-4.78, 7.24, 33.6], [-0.29, 7.94, 33.51], [0.56, 5.17, 33.23], [-0.22, 2.16, 33.13], [-2.66, 8.74, 32.96], [2.37, 3.05, 32.85], [-2.37, 6.41, 32.31], [-1.75, 3.9, 31.88], [-6.52, 7.23, 31.33], [2.14, 5.04, 31.19], [-3.91, 8.1, 31.06], [-1.05, 8.56, 30.95], [-0.2, 5.77, 30.57], [0.64, 3.04, 30.61], [-2.65, 6.06, 29.36], [-1.76, 3.37, 29.26], [2.66, 3.99, 28.99], [-5.38, 8.06, 29.02], [-0.54, 7.51, 28.71], [-2.73, 8.91, 28.78], [-0.2, 5.33, 27.51], [0.24, 2.7, 27.53], [-4.54, 6.07, 27.17], [-6.65, 7.3, 27.26], [-2.13, 7.11, 26.89], [-2.5, 4.02, 26.67], [2.16, 4.68, 26.34], [-4.55, 8.73, 26.46]], "largest_force_eV_per_A": 0.038}, "run_times": ["structure search with the learned potential PET-MAD and D3 (231 atoms): 808 s on 16 vCPUs (Intel Xeon).", "r²SCAN+rVV10 potentials and edges of a bulk crystal in our DFT code (14 atoms): 5 s on 16 vCPUs (AMD EPYC).", "HSE06 band edges of a bulk crystal in our DFT code (14 atoms): 16 s on 16 vCPUs (AMD EPYC).", "r²SCAN+rVV10 relaxation of a slab in our DFT code, 3 runs (84 to 231 atoms): 69 to 561 s each on 16 vCPUs (AMD EPYC, Intel Xeon).", "r²SCAN+rVV10 single point of a slab in our DFT code, 3 runs (84 to 231 atoms): 48 to 305 s each on 16 vCPUs (AMD EPYC, Intel Xeon)."]}